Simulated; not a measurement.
{"subject": "Segregation of Ar to the Σ17 (530)[001] symmetric tilt boundary of Mo (bcc)", "series": ["Guests at the Σ17 (530)[001] symmetric tilt boundary of Mo (bcc), in which the guest changes", "Ar at the grain boundaries of Mo (bcc), in which the boundary changes", "Ar at the Σ17 (530)[001] symmetric tilt boundary of bcc metals, in which the host changes"], "method": "Plane-wave PAW r²SCAN, at a cutoff of 450 eV, with no spin–orbit coupling, zero-point energy or entropy. The periodic cell has 144 sites and one guest for every 0.87 nm² of the boundary, 9.5 Å from its images. Its size is fixed, and its second boundary, whose atoms are held, is 13.2 Å away. The learned potential PET-MAD proposed forms at the boundary from 62 starts. r²SCAN relaxed 6 of those forms, mostly the likeliest to be lowest. The perfect crystal, in a cell of 128 sites, was searched likewise. The starts had the guest both on sites and in holes, and an atom that it replaces goes to the perfect crystal. A guest beside a vacancy wasn't tried, and a large one may lie lower there. Relaxations ran to 0.015 eV/Å, looser than the program's default, on 4 k-points with a Gaussian smearing of 0.25 eV. Each energy is a single point on 25 k-points, at a smearing of 0.15 eV, with a search for lower electronic states, extrapolated to no smearing. In those the program solves a few k-points and interpolates to the rest, which isn't its default, and the search's trials take a coarser mesh. The other cells' meshes are about as dense. The other methods are such single points on r²SCAN's lowest structures, scaled to their own volume of Mo: PBEsol (330 eV, lengths × 0.9932) and RPBE (330 eV, lengths × 1.008). Neighbours are an element's atoms up to 1.25 times as far as its nearest. A segregation energy is a form's energy less that of the guest's lowest form in the perfect crystal, so a negative one means that the boundary binds it. Whether the guest would dissolve or precipitate isn't tested.", "known_errors": "In our tests on 14 cases in metals, twice the area moved the lowest segregation energy by 0.04 eV on average (6% of the mean size, and at most 0.20 eV), and the change in the work of separation by 0.05 eV on average (5% of the mean size, and at most 0.39 eV). Harder searches on other potentials found a form over 0.05 eV lower, in the bulk or at the boundary, in none of 40 random cases, and on the faces in 1 of 40.", "lab_check": "This sort missed its lab check, of segregation energies in metals. Differences between guests' enthalpies in one metal were off by 0.43 eV, or 139% of their measured size. The median of three of our higher-energy boundaries stood for a polycrystal. Ours is the lowest site's energy at 0 K, while a measurement is made hot, and averages over many sites.", "clean_boundary": {"method": "r²SCAN", "crystal": "bcc", "sigma": 17, "disorientation_deg": 28.07, "energy_J_m2": 2.053, "excess_volume_A": 0.22, "work_of_separation_J_m2": 4.55, "roomiest_hole_radius_A": 2.0, "roomiest_hole_radius_in_the_bulk_A": 1.76, "repeat_in_coincidence_cells": 1, "found_by": "A search of 2,924 trials on interatomic potentials, ranked by the learned PET-MAD, varied the grains' slide, the boundary's number of atoms and its repeat, at the crystal's composition. r²SCAN relaxed the lowest candidates, and this is the lowest of those that ended soundly, or the simplest that ties with it."}, "in_the_perfect_crystal": [{"form": "in place of Mo", "r²SCAN": {"site_without_the_guest": {"neighbours": "14 Mo at a mean 2.91 Å", "Voronoi_volume_A3": 15.6}, "guest_to_neighbours_A": {"Mo": [2.77, 2.77, 2.77, 2.77, 2.78, 2.78, 2.78, 2.78, 3.2, 3.2, 3.2, 3.2, 3.2, 3.2]}, "guest_Voronoi_volume_A3": 16.4, "largest_move_of_the_host_A": 0.05, "guest_Bader_charge_e": -0.3}}], "at_the_boundary": [{"form": "in place of Mo, 0.7 Å from the plane (the roomiest site)", "such_places_per_nm2": 6.91, "r²SCAN": {"site_without_the_guest": {"neighbours": "13 Mo at a mean 2.99 Å", "Voronoi_volume_A3": 17.6}, "guest_off_that_site_A": 0.58, "guest_to_neighbours_A": {"Mo": [2.58, 2.61, 2.77, 2.85, 2.97, 3.07, 3.08, 3.22]}, "guest_Voronoi_volume_A3": 19.3, "largest_move_of_the_host_A": 0.42, "guest_Bader_charge_e": -0.22, "segregation_energy_eV": -2.09}}, {"form": "in place of Mo, 1.4 Å from the plane", "such_places_per_nm2": 6.91, "r²SCAN": {"site_without_the_guest": {"neighbours": "14 Mo at a mean 2.96 Å", "Voronoi_volume_A3": 16.7}, "guest_off_that_site_A": 0.73, "guest_to_neighbours_A": {"Mo": [2.58, 2.61, 2.8, 2.81, 2.85, 3.09, 3.13]}, "guest_Voronoi_volume_A3": 19.2, "largest_move_of_the_host_A": 0.55, "guest_Bader_charge_e": -0.22, "segregation_energy_eV": -2.03}}, {"form": "in place of Mo, 0.6 Å from the plane", "such_places_per_nm2": 6.91, "r²SCAN": {"site_without_the_guest": {"neighbours": "8 Mo at a mean 2.73 Å", "Voronoi_volume_A3": 15.9}, "guest_off_that_site_A": 1.09, "guest_to_neighbours_A": {"Mo": [2.52, 2.53, 2.7, 2.73, 2.73, 2.92]}, "guest_Voronoi_volume_A3": 18.8, "largest_move_of_the_host_A": 0.89, "guest_Bader_charge_e": -0.26, "segregation_energy_eV": -1.96}}, {"form": "in place of Mo, 2.5 Å from the plane", "such_places_per_nm2": 6.91, "r²SCAN": {"site_without_the_guest": {"neighbours": "14 Mo at a mean 2.93 Å", "Voronoi_volume_A3": 16.2}, "guest_off_that_site_A": 0.76, "guest_to_neighbours_A": {"Mo": [2.6, 2.67, 2.76, 2.8, 2.92, 3.09, 3.09, 3.16]}, "guest_Voronoi_volume_A3": 19.2, "largest_move_of_the_host_A": 0.78, "guest_Bader_charge_e": -0.22, "segregation_energy_eV": -1.5}}, {"form": "in place of Mo, 1.6 Å from the plane (the tightest site)", "such_places_per_nm2": 6.91, "r²SCAN": {"site_without_the_guest": {"neighbours": "8 Mo at a mean 2.71 Å", "Voronoi_volume_A3": 15.4}, "guest_off_that_site_A": 0.62, "guest_to_neighbours_A": {"Mo": [2.46, 2.49, 2.56, 2.6, 2.73]}, "guest_Voronoi_volume_A3": 17.0, "largest_move_of_the_host_A": 0.58, "guest_Bader_charge_e": -0.3, "segregation_energy_eV": -1.25}}, {"form": "interstitial, 0.8 Å from the plane", "such_places_per_nm2": 6.91, "r²SCAN": {"nearest_site_of_the_clean_cell_A": 1.39, "guest_to_neighbours_A": {"Mo": [2.38, 2.43, 2.51, 2.57, 2.78, 2.98]}, "guest_Voronoi_volume_A3": 17.0, "largest_move_of_the_host_A": 1.14, "guest_Bader_charge_e": -0.31, "segregation_energy_eV": -0.97}}], "lowest_form": {"segregation_energy_eV": {"r²SCAN": -2.09, "PBEsol": -1.64, "RPBE": -1.83}, "agreement": "The methods agree on the sign. In r²SCAN, PBEsol and RPBE the boundary binds the guest. They span 0.45 eV, or 22% of the largest."}, "cohesion": {"method": "The cell is parted at the weakest cut that was found for the clean boundary (others may be as weak) by 13 Å of vacuum, with a dipole correction, and relaxed. The change in the work of separation is the guest's energy on the faces less that in its lowest form at the boundary (Rice and Wang's measure), so a positive one strengthens it and a negative one embrittles it. This is ideal brittle parting, with no plasticity, and it matters only as far as the guest gathers there. r²SCAN relaxed 7 of the potential's forms on the faces.", "lab_check": "This sort passed its lab check, of the sign of a guest's effect on cohesion in metals. Most of those measurements are loose, and the size of the change is unchecked.", "with_the_guest_in_its_lowest_form_on_or_just_under_either_face": {"form": "added, 2.6 Å beyond the outermost plane of a face", "r²SCAN": {"guest_to_neighbours_A": {"Mo": [2.92]}, "largest_move_of_the_host_A": 0.03, "guest_Bader_charge_e": -0.02, "change_in_work_function_eV": -0.31, "segregation_energy_eV": -8.64}, "change_in_work_of_separation_eV_per_guest": {"r²SCAN": -6.56, "PBEsol": -6.3, "RPBE": -6.55}, "at_this_coverage": {"r²SCAN": {"J_m2": -1.21, "percent_of_the_clean_work": -26.6}}, "agreement": "The methods agree on the sign. In r²SCAN, PBEsol and RPBE it lowers the work of separation of the boundary. They span 0.26 eV, or 4% of the largest."}, "with_the_guest_left_where_that_cut_finds_it": {"form": "2.7 Å beyond the outermost plane of a face, with one Mo site left empty on the other face", "r²SCAN": {"site_without_the_guest": {"neighbours": "10 Mo at a mean 2.84 Å"}, "guest_to_neighbours_A": {"Mo": [2.92]}, "largest_move_of_the_host_A": 0.16, "guest_Bader_charge_e": -0.02, "change_in_work_function_eV": -0.32, "segregation_energy_eV": -7.01}, "change_in_work_of_separation_eV_per_guest": {"r²SCAN": -4.93, "PBEsol": -4.67, "RPBE": -5.11}, "at_this_coverage": {"r²SCAN": {"J_m2": -0.91, "percent_of_the_clean_work": -20.0}}, "agreement": "The methods agree on the sign. In r²SCAN, PBEsol and RPBE it lowers the work of this parting, which isn't the easiest. They span 0.44 eV, or 9% of the largest."}}, "structure": {"about": "The lowest form at the boundary, relaxed in r²SCAN, in Å, from the guest outwards. The boundary is normal to z.", "cell": [[9.452, 0.0, 0.0], [4.726, 9.186, 0.0], [0.0, 0.0, 26.369]], "atoms": "Ar 0.00 0.00 0.00; Mo -0.30 -2.40 0.89; Mo -0.64 0.34 2.50; Mo -1.22 2.48 -0.26; Mo 1.54 -2.03 -1.27; Mo -1.67 -2.10 -1.27; Mo -3.01 0.22 -0.59; Mo 1.93 2.39 -0.19; Mo -1.46 0.68 -2.79; Mo 1.73 0.67 -2.76; Mo 0.84 2.55 1.99; Mo 2.48 0.36 2.34; Mo 3.46 0.20 -0.42; Mo 1.08 -1.82 2.96; Mo 0.07 -1.47 -3.34; Mo 0.18 2.85 -2.31; Mo 2.83 -2.23 0.86; Mo -2.32 2.44 1.92; Mo -2.09 -1.81 2.97; Mo -3.44 -2.22 0.88; Mo -3.84 0.33 2.24; Mo 0.03 -4.19 -1.66; Mo 0.94 0.88 4.54; Mo -2.98 2.90 -2.27; Mo 1.26 -4.48 0.99; Mo -3.08 -1.48 -3.34; Mo 3.23 -1.46 -3.31; Mo -1.88 -4.46 0.95; Mo 3.32 2.87 -2.25; Mo 0.11 1.21 -4.93; Mo 3.97 2.49 1.96; Mo -0.64 3.10 4.01; Mo -2.20 0.87 4.53; Mo -0.59 -1.29 5.09; Mo -0.54 -4.01 3.40; Mo -4.75 -2.02 -1.23; Mo -3.14 -4.16 -1.60; Mo -1.49 -3.66 -3.86; Mo 1.66 -3.65 -3.86; Mo 5.07 2.38 -0.22; Mo 4.87 0.67 -2.76; Mo 2.52 3.09 4.01; Mo -1.46 3.40 -4.39; Mo -1.47 -0.95 -5.48; Mo 1.69 3.39 -4.38; Mo 1.68 -0.95 -5.48; Mo 2.56 -1.28 5.06; Mo 2.61 -4.00 3.39; Mo -3.03 1.21 -4.91; Mo 3.26 1.21 -4.90; Mo 4.10 0.87 4.52; Mo -5.25 -1.81 2.94; Mo -3.69 -3.97 3.39; Mo -3.75 -1.27 5.05; Mo 0.98 -3.44 5.59; Mo 0.11 -3.11 -6.00; Mo -5.06 -4.43 1.00; Mo -0.62 1.44 6.67; Mo -2.17 -3.43 5.60; Mo -4.64 -3.65 -3.84; Mo 0.96 3.61 6.14; Mo -4.62 -0.95 -5.47; Mo 2.54 1.44 6.67; Mo 0.97 -0.72 7.23; Mo 4.84 3.38 -4.39; Mo -3.04 -3.11 -6.00; Mo -1.45 1.75 -7.07; Mo -2.19 3.60 6.14; Mo 1.70 1.75 -7.07; Mo 5.67 3.07 3.98; Mo -2.19 -0.72 7.22; Mo 0.12 3.92 -6.54; Mo 0.12 -0.41 -7.63; Mo -6.30 -4.15 -1.60; Mo -3.77 1.44 6.67; Mo -3.03 -0.40 -7.62; Mo 4.12 3.60 6.14; Mo -0.62 -2.89 7.75; Mo 3.28 3.92 -6.54; Mo 3.27 -0.40 -7.62; Mo 4.12 -0.72 7.22; Mo -5.32 -3.43 5.60; Mo 2.53 -2.88 7.75; Mo -1.45 -2.57 -8.16; Mo 1.70 -2.57 -8.16; Mo 4.85 1.75 -7.08; Mo -3.77 -2.88 7.75; Mo 0.95 1.99 8.84; Mo -6.19 -3.10 -5.99; Mo -0.63 4.15 8.30; Mo -2.21 1.99 8.84; Mo -0.60 -0.15 9.36; Mo 0.16 2.26 -9.20; Mo 2.52 4.15 8.30; Mo 2.55 -0.15 9.36; Mo -4.60 -2.57 -8.16; Mo -1.42 4.47 -8.68; Mo 1.73 4.47 -8.68; Mo -1.51 0.14 -9.81; Mo 4.10 1.99 8.83; Mo -2.99 2.26 -9.21; Mo 1.65 0.14 -9.81; Mo 6.43 3.92 -6.54; Mo 3.31 2.26 -9.21; Mo -3.75 -0.15 9.36; Mo 0.98 -2.35 9.89; Mo -2.17 -2.35 9.89; Mo 0.06 -2.06 -10.27; Mo 5.67 4.15 8.30; Mo 4.88 4.47 -8.68; Mo -3.09 -2.06 -10.27; Mo 4.80 0.14 -9.82; Mo 3.21 -2.05 -10.27; Mo -0.70 2.52 10.95; Mo -0.69 -4.47 10.49; Mo -5.32 -2.35 9.89; Mo 2.45 2.52 10.95; Mo 1.04 0.38 11.58; Mo -1.28 2.83 -11.24; Mo 1.87 2.83 -11.24; Mo -1.32 -4.21 -10.90; Mo -2.11 0.38 11.58; Mo 1.83 -4.21 -10.90; Mo -3.84 -4.47 10.49; Mo -0.49 -1.76 11.92; Mo -0.16 0.60 -12.20; Mo 4.19 0.38 11.58; Mo 2.66 -1.76 11.92; Mo 1.46 -1.61 -12.32; Mo -4.48 -4.21 -10.90; Mo -1.69 -1.61 -12.32; Mo 5.60 2.52 10.95; Mo 2.99 0.60 -12.20; Mo -3.65 -1.76 11.92; Mo 5.02 2.83 -11.24; Mo -3.31 0.60 -12.20; Mo -4.84 -1.61 -12.32; Mo 0.67 2.99 13.00; Mo -6.99 -4.47 10.49; Mo 0.62 -4.00 12.87; Mo -2.48 2.99 13.00; Mo -2.53 -4.00 12.87; Mo 3.82 2.99 13.00; Mo -5.68 -4.00 12.87"}, "run_times": ["relaxations with the learned potential PET-MAD, which propose the guest's sites, 3 runs (128 to 144 atoms): 139 to 325 s each on 16 vCPUs (AMD EPYC, Intel Xeon).", "r²SCAN relaxation, 17 runs (128 to 145 atoms): 177 to 1,910 s each on 8 vCPUs (AMD EPYC, AMD EPYC 9755, Intel Xeon, Intel Xeon 6975P-C, Intel Xeon Platinum 8488C).", "r²SCAN single point, with a search for lower electronic states, in the DFT code, 2 runs (128 to 144 atoms): 340 to 1,396 s each on 16 vCPUs (AMD EPYC).", "r²SCAN single point, with a search for lower electronic states, in the DFT code, 9 runs (128 to 145 atoms): 34 to 98 s each on one H100.", "PBEsol stresses of the perfect crystal, for its lattice, in the DFT code (1 atoms): 5 s on 16 vCPUs (AMD EPYC).", "PBEsol single point, with a search for lower electronic states, in the DFT code, 2 runs (128 to 144 atoms): 450 to 483 s each on 16 vCPUs (Intel Xeon, Intel Xeon Platinum 8488C).", "PBEsol single point, with a search for lower electronic states, in the DFT code, 2 runs (128 to 144 atoms): 21 to 37 s each on one H200.", "RPBE stresses of the perfect crystal, for its lattice, in the DFT code (1 atoms): 4 s on 16 vCPUs (AMD EPYC).", "RPBE single point, with a search for lower electronic states, in the DFT code, 2 runs (128 to 144 atoms): 163 to 415 s each on 16 vCPUs (AMD EPYC).", "RPBE single point, with a search for lower electronic states, in the DFT code, 4 runs (128 to 145 atoms): 17 to 34 s each on one H100.", "PBEsol single point, with a search for lower electronic states, in the DFT code, 3 runs (144 to 145 atoms): 23 to 34 s each on one H100.", "r²SCAN relaxation, in which at least one calculation stopped for want of memory: 581 s on 8 vCPUs (AMD EPYC).", "r²SCAN relaxation (144 atoms): 20 s on one H200.", "r²SCAN relaxation, 9 runs (144 to 145 atoms): 16 to 53 s each on one H100.", "r²SCAN single point, with a search for lower electronic states, in the DFT code (144 atoms): 78 s on one H200.", "RPBE single point, with a search for lower electronic states, in the DFT code (144 atoms): 31 s on one H200."]}